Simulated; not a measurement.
{"material": "P6₃/mmc Cd(0001) on Fd-3m MgSc₂S₄(100)", "family": "metals on semiconductors and insulators", "design": {"substrate": "MgSc2S4", "film": "Cd", "fit": 1}, "method": "One abrupt interface between two stoichiometric slabs in vacuum, at 0 K, with the film strained to the substrate. Indices are on the axes of each space group's standard setting. Each crystal was relaxed beforehand in r²SCAN+rVV10 in VASP. The learned potential PET-MAD ranked its faces and endings, and with D3 chose the arrangement, and but for magnetic metals and some other magnets set the film's thinning and inner displacements and each slab's far face, which DFT holds as they are. r²SCAN+rVV10 in our DFT code (PAW, 480 eV, dipole correction) relaxed up to 6 Å on each side of the interface, and the same atoms of each slab alone, for up to three pairs of endings. The values are those of the pair with the highest work of separation less the cost of its two cuts, which is the potential's less what the bare slabs gain in DFT. A further search with PET-MAD and D3 then tried MgSc₂S₄(100) ending in a chessboard of its tetrahedral cations, which needs a doubled cell. Its best pair of endings was relaxed in the same way, with its next if that was within 0.5 J/m², unless the potential put them over 1.5 J/m² behind the first search's best. They're ranked against single points of the first search's leading pair on that build, whose relaxed bare film they use where they share it. In that ranking the cuts' costs are from the bare slabs' DFT energies, with the potential's allowance for one face of a slab having relaxed more than the other. Any lead of under 0.4 J/m² then counts as a tie. Band edges are those of the unstrained bulk crystals in HSE06, plus any spin–orbit shift, lined up by the atoms' potentials in each slab's middle, and followed to the interface along any field there.", "check_against_measurements": {"summary": "The barriers were compared with published measurements on 249 pairs, whatever face was measured and with a pair's two barriers related by its measured gap, and were 0.45 eV off for electrons and 0.53 for holes (root mean square), with the largest misses on wide gaps. Their differences between two substrates under one metal beat predicting none, though for electrons only narrowly without the gaps of over 5 eV, but those between two metals on one substrate didn't: they were 0.44 eV off against 0.38, though 70% of those measured at 0.2 eV or more had the right sign. The works were compared with those of 62 pairs, mostly from liquid drops on ceramics or glass and then raised by 28% (the median by which the solid metals' calculated surface energies exceed their liquids' measured surface tensions), and were 0.76 J/m² too high on average, most of all on nitrides, SiC and diamond, and their differences were worse than predicting none (1.04 against 0.54 J/m²). The dipole is unchecked. Where two metals' barriers were calculated to differ by 0.65 eV or more, the measured difference was typically a third of that, so a ranking of metals is the calculation's, and may not hold in real contacts. The 25 electron barriers that were calculated at 0.6 eV or less, with 1.5 eV or more for holes, were 0.5 eV too low on average. About a fifth of the library was added after this comparison: most of its magnets, ordered alloys and semimetals, every crystal of over 24 atoms, and those with Pr, Nd or a noble gas. Eleven electron barriers with those metals, seven of them Cr's, were then 0.77 eV off, or 0.43 without Cr on BN, which was 2.2 eV too low. Three more were stopped unfinished.", "properties": {"electron barrier": {"bar": "missed, with an error in a change of substrate of 0.63 eV, against a bar of 0.40 and 1.31 for predicting no change", "least_change_taken_as_resolved": "0.65 eV"}, "hole barrier": {"bar": "missed, with an error in a change of substrate of 0.80 eV, against a bar of 0.40 and 1.71 for predicting no change", "least_change_taken_as_resolved": "0.8 eV"}}, "failed": {"a barrier's change between two metals on one substrate": "an error of 0.44 eV, against a bar of 0.40 and 0.38 for predicting no change", "work of separation": "an error in a change of 1.04 J/m², against a bar of 0.45 and 0.54 for predicting no change"}}, "known_limit": "Against measurements of liquid metals on crystals with a gap, this method's works of separation did worse than predicting no change. They are those of ideal, clean faces, and can be many times the measured ones, above all on diamond, SiC and nitrides. Our DFT code often warns that a k-mesh, which is shifted off Γ, lacks the crystal's symmetry. For 107 bulk crystals with that warning, the HSE06 gaps were within 0.1 eV of VASP's. Its effect on the slabs is untested.", "warnings": ["Nothing tests how far the two crystals would react in time, or whether this interface could be grown. Other faces, endings or oxygen contents can give very different values."], "caution": "Some of these results are doubtful; see the notes after them.", "substrate": {"formula": "MgSc2S4", "space_group": "Fd-3m", "lattice_lengths_A": [10.634, 10.634, 10.634], "face": "(100)", "cells_in_the_ending": 2, "outer_planes_before_relaxing": "Mg, Sc₄S₈ at 1.3 Å, Mg₂ at 2.7 Å", "on_the_relaxed_bare_face": "each element's outermost atom lies at a depth of 0.0 Å for S, 0.2 Å for Mg and 0.4 Å for Sc", "hse06_gap_eV": 2.61, "r2scan_rvv10_gap_without_spin_orbit_coupling_eV": 1.96, "spin_orbit_coupling_included": false, "bare_ionisation_energy_eV": null, "bare_electron_affinity_eV": null}, "film": {"formula": "Cd", "space_group": "P6_3/mmc", "lattice_lengths_A": [2.981, 2.981, 5.549], "face": "(0001)", "cells_in_the_ending": 1, "outer_planes_before_relaxing": "Cd, Cd at 2.8 Å", "note": "The lattice lengths are the unstrained crystal's, and the bare levels the strained film's.", "bare_work_function_eV": 3.86}, "fit": "15 cells of Cd(0001) on 2 of MgSc₂S₄(100), with [25-70] along [001], in 113.1 Å² and 173 atoms; the film is strained by +0.9% and −2.9% in the plane and +2.5% along its normal", "values": {"electron_barrier_eV": 0.29, "hole_barrier_eV": 2.32, "work_of_separation_J_per_m2": 0.55, "shortest_distance_across_A": 2.69, "interface_dipole_eV": null}, "standard_errors": {"electron_barrier_eV": 0.2, "hole_barrier_eV": 0.2, "interface_dipole_eV": null}, "definitions": {"electron_barrier_eV": "The substrate's conduction edge less the Fermi level.", "hole_barrier_eV": "The Fermi level less the substrate's valence edge.", "work_of_separation_J_per_m2": "The energy to part the interface into two relaxed slabs, with the film still strained.", "shortest_distance_across_A": "The shortest distance between an atom of the substrate and one of the film.", "interface_dipole_eV": "How far joining raises the film's levels against the substrate's, from where a common vacuum level puts them.", "standard_errors": "Rough allowances for tied endings, a field in a slab, charge in r²SCAN's bands or a semimetal's gap on the k-mesh. They aren't statistical, and leave out the method's own error."}, "search": ["the learned potential PET-MAD, with D3's dispersion, relaxed 32 placings in its first search and 32 more in its further one, and has a work of separation of 0.60 J/m² for the reported placing", "MgSc₂S₄(100) is made neutral by a partly filled outer plane, and ends, before relaxing and in 2 cells of its face, in Mg, Sc₄S₈ at 1.3 Å, Mg₂ at 2.7 Å", "Cd ends, before relaxing and in one cell of its face, in Cd, Cd at 2.8 Å"], "other_endings": null, "bonding": "shortest distance across 2.69 Å (Cd–S, the film's atom first); contacts within 1.17 times their covalent radii and 0.7 Å of both atoms' shortest: Cd–S 3.5 per nm² at 2.69–2.85 Å, Cd–Mg 2.7 per nm² at 2.81–3.19 Å, Cd–Sc 4.4 per nm² at 3.48–3.65 Å", "structure": {"cell_A": [[7.52, 7.52, 0.0], [-7.52, 7.52, 0.0], [0.0, 0.0, 44.8]], "symbols": "Mg S S S S Sc Sc Sc Sc S S S S Mg Mg S S S S Sc Sc Sc Sc S S S S Mg Mg S S S S Sc Sc Sc Sc S S S S Mg Mg S S S S Sc Sc Sc Sc S S S S Mg Mg S S S S Sc Sc Sc Sc S S S S Mg Mg S S S S Sc Sc Sc Sc S S S S Mg Mg S S S S Sc Sc Sc Sc S S S S Mg Cd Cd Cd Cd Cd Cd Cd Cd Cd Cd Cd Cd Cd Cd Cd Cd Cd Cd Cd Cd Cd Cd Cd Cd Cd Cd Cd Cd Cd Cd Cd Cd Cd Cd Cd Cd Cd Cd Cd Cd Cd Cd Cd Cd Cd Cd Cd Cd Cd Cd Cd Cd Cd Cd Cd Cd Cd Cd Cd Cd Cd Cd Cd Cd Cd Cd Cd Cd Cd Cd Cd Cd Cd Cd Cd", "substrate_atoms": 98, "positions_from_the_learned_potential_A": [[-2.41, 3.77, 7.34], [-0.02, 9.16, 7.09], [-0.03, 13.4, 7.1], [-0.21, 1.84, 7.09], [-0.22, 5.67, 7.09], [5.6, 7.47, 7.47], [1.73, 7.43, 7.47], [-1.92, 7.57, 7.47], [-5.79, 7.61, 7.47], [-3.82, 5.79, 7.31], [3.71, 9.26, 7.31], [3.68, 5.83, 7.35], [-3.84, 9.22, 7.35], [-0.02, 11.27, 8.33], [0.31, 3.75, 8.47], [1.97, 7.49, 9.92], [-2.04, 7.5, 9.94], [-5.55, 7.55, 9.92], [5.48, 7.54, 9.94], [3.69, 9.41, 9.9], [3.79, 5.61, 9.87], [-3.73, 9.43, 9.87], [-3.83, 5.64, 9.9], [-1.94, 11.28, 9.96], [1.95, 11.28, 9.96], [-1.98, 3.76, 9.85], [2.04, 3.76, 10.04], [-0.03, 7.53, 11.28], [7.49, 7.51, 11.28], [-3.76, 5.53, 12.48], [-3.76, 9.51, 12.48], [3.76, 5.53, 12.48], [3.76, 9.51, 12.48], [1.88, 3.76, 12.56], [-1.88, 3.76, 12.56], [1.88, 11.28, 12.56], [-1.88, 11.28, 12.56], [0.0, 9.51, 12.64], [0.0, 5.53, 12.64], [0.0, 1.99, 12.64], [-0.0, 13.05, 12.64], [-3.76, 7.52, 13.89], [3.76, 7.52, 13.89], [-1.77, 3.76, 15.14], [1.77, 11.28, 15.14], [-1.77, 11.28, 15.14], [1.77, 3.76, 15.14], [0.0, 5.64, 15.22], [0.0, 1.88, 15.22], [-0.0, 13.16, 15.22], [-0.0, 9.4, 15.22], [-5.75, 7.52, 15.29], [-1.77, 7.52, 15.29], [1.77, 7.52, 15.29], [5.75, 7.52, 15.29], [-3.76, 3.76, 16.54], [3.76, 3.76, 16.54], [-0.0, 9.29, 17.8], [0.0, 13.27, 17.8], [0.0, 1.77, 17.8], [0.0, 5.75, 17.8], [5.64, 7.52, 17.87], [1.88, 7.52, 17.87], [-1.88, 7.52, 17.87], [-5.64, 7.52, 17.87], [-3.76, 5.75, 17.95], [3.76, 9.29, 17.95], [3.76, 5.75, 17.95], [-3.76, 9.29, 17.95], [-0.0, 11.28, 19.14], [-0.0, 3.76, 19.14], [1.97, 7.52, 20.47], [-1.98, 7.52, 20.49], [-5.51, 7.52, 20.47], [5.53, 7.51, 20.46], [3.76, 9.35, 20.52], [3.75, 5.68, 20.52], [-3.76, 9.37, 20.49], [-3.74, 5.66, 20.48], [-2.01, 11.29, 20.54], [2.02, 11.27, 20.52], [-2.0, 3.74, 20.55], [2.0, 3.76, 20.54], [0.02, 7.49, 21.96], [-0.0, 0.03, 21.89], [-3.76, 5.46, 23.09], [-3.76, 9.58, 23.12], [3.75, 5.48, 23.13], [3.75, 9.55, 23.14], [1.83, 3.81, 23.0], [-1.85, 3.72, 23.01], [1.84, 11.24, 22.97], [-1.85, 11.33, 22.98], [-0.03, 9.57, 23.33], [-0.05, 5.48, 23.38], [0.03, 2.01, 23.33], [0.03, 13.02, 23.24], [-3.63, 7.51, 24.31], [-1.88, 5.62, 37.71], [-0.27, 5.62, 34.85], [-1.91, 5.61, 32.06], [-0.28, 5.65, 29.13], [-1.95, 5.63, 26.35], [0.63, 4.12, 37.71], [2.24, 4.11, 34.85], [0.6, 4.11, 32.06], [2.25, 4.15, 29.34], [0.68, 4.17, 26.58], [-4.38, 10.13, 37.71], [-2.77, 10.13, 34.85], [-4.41, 10.12, 32.06], [-2.77, 10.14, 29.29], [-4.38, 10.17, 26.44], [3.14, 11.64, 37.71], [-2.77, 4.11, 34.85], [3.11, 11.63, 32.06], [-2.77, 4.1, 29.34], [2.99, 11.66, 26.46], [-1.88, 2.61, 37.71], [-0.27, 2.61, 34.85], [-1.91, 2.61, 32.06], [-0.26, 2.61, 29.21], [-1.95, 2.69, 26.61], [0.63, 1.11, 37.71], [-5.28, 8.62, 34.85], [0.6, 1.1, 32.06], [-5.3, 8.68, 29.36], [0.57, 1.21, 25.86], [-4.38, 7.12, 37.71], [-2.77, 7.12, 34.85], [-4.41, 7.12, 32.06], [-2.77, 7.12, 29.36], [-4.67, 7.13, 26.92], [0.63, 10.13, 37.71], [2.24, 10.13, 34.85], [0.6, 10.12, 32.06], [2.25, 10.07, 29.06], [0.58, 10.07, 26.05], [3.14, 8.63, 37.71], [4.75, 8.62, 34.85], [3.11, 8.62, 32.06], [4.75, 8.62, 29.29], [3.2, 8.64, 25.68], [5.64, 7.12, 37.71], [-0.27, 14.64, 34.85], [5.61, 7.12, 32.06], [-0.23, 14.64, 29.27], [5.64, 7.22, 26.57], [0.63, 13.14, 37.71], [-5.28, 5.62, 34.85], [0.6, 13.13, 32.06], [-5.3, 5.55, 29.32], [0.53, 13.2, 25.85], [0.63, 7.12, 37.71], [2.24, 7.12, 34.85], [0.6, 7.12, 32.06], [2.24, 7.12, 29.27], [0.71, 7.12, 26.28], [3.14, 5.62, 37.71], [4.75, 5.62, 34.85], [3.11, 5.61, 32.06], [4.74, 5.64, 29.2], [3.26, 5.64, 25.86], [-1.88, 11.64, 37.71], [-0.27, 11.63, 34.85], [-1.91, 11.63, 32.06], [-0.24, 11.62, 29.3], [-1.84, 11.65, 26.68], [-1.88, 8.63, 37.71], [-0.27, 8.62, 34.85], [-1.91, 8.62, 32.06], [-0.25, 8.63, 29.22], [-1.88, 8.57, 26.6]], "relaxed_positions_A": [[-2.41, 3.77, 7.34], [-0.02, 9.16, 7.09], [-0.03, 13.4, 7.1], [-0.21, 1.84, 7.09], [-0.22, 5.67, 7.09], [5.6, 7.47, 7.47], [1.73, 7.43, 7.47], [-1.92, 7.57, 7.47], [-5.79, 7.61, 7.47], [-3.82, 5.79, 7.31], [3.71, 9.26, 7.31], [3.68, 5.83, 7.35], [-3.84, 9.22, 7.35], [-0.02, 11.27, 8.33], [0.31, 3.75, 8.47], [1.97, 7.49, 9.92], [-2.04, 7.5, 9.94], [-5.55, 7.55, 9.92], [5.48, 7.54, 9.94], [3.69, 9.41, 9.9], [3.79, 5.61, 9.87], [-3.73, 9.43, 9.87], [-3.83, 5.64, 9.9], [-1.94, 11.28, 9.96], [1.95, 11.28, 9.96], [-1.98, 3.76, 9.85], [2.04, 3.76, 10.04], [-0.03, 7.53, 11.28], [7.49, 7.51, 11.28], [-3.76, 5.53, 12.48], [-3.76, 9.51, 12.48], [3.76, 5.53, 12.48], [3.76, 9.51, 12.48], [1.88, 3.76, 12.56], [-1.88, 3.76, 12.56], [1.88, 11.28, 12.56], [-1.88, 11.28, 12.56], [0.0, 9.51, 12.64], [0.0, 5.53, 12.64], [0.0, 1.99, 12.64], [0.0, 13.05, 12.64], [-3.76, 7.52, 13.89], [3.76, 7.52, 13.89], [-1.77, 3.76, 15.14], [1.77, 11.28, 15.14], [-1.77, 11.28, 15.14], [1.77, 3.76, 15.14], [0.0, 5.64, 15.22], [0.0, 1.88, 15.22], [0.0, 13.16, 15.22], [0.0, 9.4, 15.22], [-5.75, 7.52, 15.29], [-1.77, 7.52, 15.29], [1.77, 7.52, 15.29], [5.75, 7.52, 15.29], [-3.76, 3.76, 16.54], [3.76, 3.76, 16.54], [0.0, 9.29, 17.8], [0.0, 13.27, 17.8], [0.0, 1.77, 17.8], [0.0, 5.75, 17.8], [5.64, 7.52, 17.87], [1.88, 7.52, 17.87], [-1.88, 7.52, 17.87], [-5.64, 7.52, 17.87], [-3.76, 5.75, 17.95], [3.76, 9.29, 17.95], [3.76, 5.75, 17.95], [-3.76, 9.29, 17.95], [-0.01, 11.28, 19.18], [-0.0, 3.76, 19.18], [1.97, 7.51, 20.46], [-1.97, 7.52, 20.48], [-5.52, 7.52, 20.46], [5.54, 7.51, 20.45], [3.76, 9.35, 20.57], [3.75, 5.67, 20.56], [-3.75, 9.38, 20.52], [-3.74, 5.65, 20.51], [-2.01, 11.29, 20.57], [2.02, 11.27, 20.52], [-2.0, 3.74, 20.57], [2.0, 3.75, 20.55], [0.03, 7.49, 21.97], [-0.0, 0.02, 21.89], [-3.76, 5.46, 23.1], [-3.77, 9.57, 23.11], [3.73, 5.5, 23.12], [3.75, 9.52, 23.12], [1.82, 3.82, 23.03], [-1.84, 3.69, 23.05], [1.85, 11.21, 23.01], [-1.85, 11.34, 23.07], [-0.04, 9.56, 23.31], [-0.06, 5.47, 23.36], [0.04, 1.99, 23.32], [0.05, 13.02, 23.22], [-3.52, 7.51, 24.31], [-1.91, 5.64, 37.62], [-0.3, 5.64, 34.76], [-1.94, 5.64, 31.97], [-0.24, 5.64, 29.1], [-1.94, 5.65, 26.37], [0.6, 4.14, 37.62], [2.21, 4.13, 34.76], [0.57, 4.13, 31.97], [2.26, 4.15, 29.29], [0.63, 4.18, 26.46], [-4.42, 10.16, 37.62], [-2.81, 10.15, 34.76], [-4.45, 10.15, 31.97], [-2.77, 10.15, 29.19], [-4.42, 10.14, 26.34], [3.1, 11.66, 37.62], [-2.81, 4.13, 34.76], [3.07, 11.65, 31.97], [-2.76, 4.13, 29.28], [3.01, 11.69, 26.4], [-1.91, 2.64, 37.62], [-0.3, 2.63, 34.76], [-1.94, 2.63, 31.97], [-0.25, 2.62, 29.15], [-1.96, 2.69, 26.53], [0.6, 1.13, 37.62], [-5.31, 8.65, 34.76], [0.57, 1.12, 31.97], [-5.29, 8.68, 29.29], [0.51, 1.19, 25.93], [-4.42, 7.15, 37.62], [-2.81, 7.14, 34.76], [-4.45, 7.14, 31.97], [-2.75, 7.13, 29.32], [-4.67, 7.14, 26.85], [0.6, 10.16, 37.62], [2.21, 10.15, 34.76], [0.57, 10.15, 31.97], [2.25, 10.12, 29.11], [0.55, 10.11, 26.05], [3.1, 8.65, 37.62], [4.71, 8.65, 34.76], [3.07, 8.64, 31.97], [4.75, 8.64, 29.19], [3.15, 8.67, 25.86], [5.61, 7.15, 37.62], [-0.3, 14.66, 34.76], [5.58, 7.14, 31.97], [-0.24, 14.65, 29.25], [5.59, 7.2, 26.48], [0.6, 13.16, 37.62], [-5.31, 5.64, 34.76], [0.57, 13.16, 31.97], [-5.29, 5.58, 29.25], [0.49, 13.18, 25.88], [0.6, 7.15, 37.62], [2.21, 7.14, 34.76], [0.57, 7.14, 31.97], [2.26, 7.14, 29.25], [0.68, 7.15, 26.36], [3.1, 5.64, 37.62], [4.71, 5.64, 34.76], [3.07, 5.64, 31.97], [4.74, 5.65, 29.11], [3.18, 5.65, 25.88], [-1.91, 11.66, 37.62], [-0.3, 11.65, 34.76], [-1.94, 11.65, 31.97], [-0.25, 11.64, 29.24], [-1.91, 11.64, 26.57], [-1.91, 8.65, 37.62], [-0.3, 8.65, 34.76], [-1.94, 8.64, 31.97], [-0.23, 8.65, 29.21], [-1.89, 8.6, 26.61]], "largest_force_eV_per_A": 0.019}, "notes_on_the_results": {"warnings": ["MgSc₂S₄'s bare levels, and so the dipole, are those of its partly filled plane, and may be far from a real surface's. So may the line-up, where the crystals hardly bond.", "The Fermi level has reached r²SCAN's own conduction band, whose carriers hold it back, so the barriers are less sure. The edges are read just behind the relaxed atoms.", "Alone, the slab of MgSc₂S₄ has rearranged, moving an atom of Mg by 1.9 Å. Its bare levels are that slab's, and the work is measured against it.", "The comparison with measurements was made on an earlier build than this pair's runs, and wasn't repeated on theirs."], "why_null": "Values of bare_ionisation_energy_eV, bare_electron_affinity_eV, interface_dipole_eV and other_endings that aren't known to be sound are left out."}, "run_times": ["structure search with the learned potential PET-MAD and D3 (173 atoms): 305 s on 16 vCPUs (Intel Xeon).", "r²SCAN+rVV10 potentials and edges of a bulk crystal in our DFT code (14 atoms): 10 s on 16 vCPUs (AMD EPYC).", "HSE06 band edges of a bulk crystal in our DFT code (14 atoms): 12 s on 16 vCPUs (AMD EPYC).", "r²SCAN+rVV10 relaxation of a slab in our DFT code, 3 runs (75 to 173 atoms): 116 to 485 s each on 16 vCPUs (Intel Xeon).", "r²SCAN+rVV10 single point of a slab in our DFT code (173 atoms): 250 s on 60 vCPUs (Intel Xeon).", "r²SCAN+rVV10 single point of a slab in our DFT code, 2 runs (75 to 98 atoms): 202 to 281 s each on 16 vCPUs (Intel Xeon).", "structure search with the learned potential PET-MAD and D3 (173 atoms): 252 s on 16 vCPUs (AMD EPYC).", "r²SCAN+rVV10 single point of a slab in our DFT code, 2 runs (173 atoms): 190 to 554 s each on 32 vCPUs (AMD EPYC, Intel Xeon).", "r²SCAN+rVV10 single point of a slab in our DFT code, 3 runs (75 to 98 atoms): 55 to 220 s each on 16 vCPUs (AMD EPYC, Intel Xeon).", "potentials and band edges of a bulk crystal in our DFT code, in r²SCAN+rVV10 (14 atoms): 5 s on 16 vCPUs (Intel Xeon).", "r²SCAN+rVV10 relaxation of a slab in our DFT code (173 atoms): 1,002 s on 16 vCPUs (Intel Xeon).", "r²SCAN+rVV10 relaxation of a slab in our DFT code (98 atoms): 125 s on 8 vCPUs (Intel Xeon).", "energies of bare slabs, with their faces cut and relaxed, in the learned potential PET-MAD with D3 (98 atoms): 66 s on 4 vCPUs (AMD EPYC).", "HSE06 band edges of MgSc₂S₄, at listed points and over the zone, in our DFT code (14 atoms): 20 s on 16 vCPUs (Intel Xeon)."]}